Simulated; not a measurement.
{"subject": "Segregation of Al in place of Hf, at charge -1, to the (100) twin boundary of HfO2 (monoclinic)", "series": ["Guests in place of Hf at the (100) twin boundary of HfO2 (monoclinic), in which the guest or its charge changes", "Al in place of Hf, at charge -1, at the grain boundaries of HfO2 (monoclinic), in which the boundary changes"], "method": "Plane-wave PAW r²SCAN, at a cutoff of 540 eV, with no spin–orbit coupling, zero-point energy or entropy. The periodic cell has 288 sites and one guest for every 1.10 nm² of the boundary, 10.6 Å from its images. Its size is fixed, and its second boundary is 15.1 Å away. The learned potential PET-MAD proposed forms at the boundary from 26 starts, and another from 20 more. r²SCAN relaxed 6 of those forms, mostly the likeliest to be lowest, and then 3 distortions of its lowest. The perfect crystal, in a cell of 240 sites, was searched likewise. Throughout, the perfect crystal included, the guest replaces one Hf atom. It may prefer another sort of site, which isn't compared here. A guest beside a vacancy wasn't tried, and a large one may lie lower there. Relaxations ran to 0.015 eV/Å, looser than the program's default, on 2 k-points with a Gaussian smearing of 0.01 eV. Each energy is a single point, with a search for lower electronic states, extrapolated to no smearing. The other cells' meshes are about as dense. The other methods are such single points on r²SCAN's lowest structures, scaled to their own volume of HfO2: HSE06 (510 eV, lengths × 1), DD-PBE0 (510 eV, lengths × 1.001) and PBEsol (510 eV, lengths × 0.9974). DD-PBE0 is the dielectric-dependent hybrid, with 22.0% of exact exchange, from r²SCAN's ε∞ of the crystal. The hybrids' search is the program's lighter one, without its test of stability. The cell's charge is fixed, on a uniform background. No energy or level is corrected for its images, whose effect only partly cancels between sites, and the boundary has no space charge of its own. Levels are one-electron energies, averaged over the k-points and counted from the perfect crystal's valence edge in the same method. Up to four near the gap are listed, if they lie in it or have a fifth of their weight near the guest. Neighbours are an element's atoms up to 1.25 times as far as its nearest. A segregation energy is a form's energy less that of the guest's lowest form in the perfect crystal, so a negative one means that the boundary binds it. For that, the perfect crystal's form was copied to places in the middle of a grain of the same cell and relaxed there, and their mean is the zero. The other methods take one copy, and are corrected by how far that lies from the mean in r²SCAN. Whether the guest would dissolve or precipitate isn't tested.", "known_errors": "In our tests on 5 cases in oxides, twice the area moved the lowest segregation energy by 0.07 eV on average (12% of the mean size, and at most 0.29 eV). Harder searches on other potentials found a form over 0.05 eV lower, in the bulk or at the boundary, in none of 12 random cases.", "lab_check": "Our segregation energies in oxides have no lab check, as we found no usable measurement.", "clean_boundary": {"method": "r²SCAN", "crystal": "monoclinic", "disorientation_deg": 180.0, "energy_J_m2": 0.073, "excess_volume_A": 0.02, "work_of_separation_J_m2": 3.77, "roomiest_hole_radius_A": 2.03, "roomiest_hole_radius_in_the_bulk_A": 2.03, "repeat_in_coincidence_cells": 1, "found_by": "A search of 1,603 trials on interatomic potentials, ranked by the learned PET-MAD, varied the grains' slide, the boundary's number of atoms and its repeat, at the crystal's composition. r²SCAN relaxed the lowest candidates, and this is the lowest of those that ended soundly, or the simplest that ties with it."}, "gap_of_the_perfect_crystal_eV": {"r²SCAN": 4.59, "HSE06": 5.68, "DD-PBE0": 6.15, "PBEsol": 4.0}, "in_the_perfect_crystal": [{"form": "in place of Hf", "r²SCAN": {"site_without_the_guest": {"neighbours": "7 O at a mean 2.15 Å", "Voronoi_volume_A3": 9.2}, "guest_to_neighbours_A": {"O": [1.85, 1.93, 1.94, 2.08, 2.09, 2.11]}, "guest_Voronoi_volume_A3": 8.1, "largest_move_of_the_host_A": 0.3, "guest_Bader_charge_e": 2.6, "levels": [{"eV": 0.05, "filling": 1.0, "share_on_the_guest": 0.0, "share_within_3.2_A": 0.4}]}}], "in_a_grains_middle": [{"form": "in place of Hf", "r²SCAN": {"site_without_the_guest": {"neighbours": "7 O at a mean 2.15 Å", "Voronoi_volume_A3": 9.2}, "guest_to_neighbours_A": {"O": [1.86, 1.93, 1.94, 2.06, 2.08, 2.11]}, "guest_Voronoi_volume_A3": 8.1, "largest_move_of_the_host_A": 0.31, "guest_Bader_charge_e": 2.6, "levels": [{"eV": -0.02, "filling": 1.0, "share_on_the_guest": 0.0, "share_within_3.2_A": 0.35}, {"eV": 0.07, "filling": 1.0, "share_on_the_guest": 0.0, "share_within_3.2_A": 0.25}, {"eV": 0.13, "filling": 1.0, "share_on_the_guest": 0.0, "share_within_3.2_A": 0.35}], "copies_from_their_mean_eV": [0.0, 0.0, 0.0, 0.0]}, "HSE06": {"levels": [{"eV": -0.02, "filling": 1.0, "share_on_the_guest": 0.0, "share_within_3.2_A": 0.36}, {"eV": 0.07, "filling": 1.0, "share_on_the_guest": 0.0, "share_within_3.2_A": 0.26}, {"eV": 0.14, "filling": 1.0, "share_on_the_guest": 0.0, "share_within_3.2_A": 0.31}]}}], "at_the_boundary": [{"form": "in place of Hf, 1.1 Å from the plane", "such_places_per_nm2": 14.58, "r²SCAN": {"site_without_the_guest": {"neighbours": "7 O at a mean 2.15 Å", "Voronoi_volume_A3": 9.3}, "guest_off_that_site_A": 0.39, "guest_to_neighbours_A": {"O": [1.84, 1.85, 1.93, 1.98, 2.03]}, "guest_Voronoi_volume_A3": 8.4, "largest_move_of_the_host_A": 0.33, "guest_Bader_charge_e": 2.59, "levels": [{"eV": 0.1, "filling": 1.0, "share_on_the_guest": 0.0, "share_within_3.2_A": 0.33}], "segregation_energy_eV": -0.06}, "HSE06": {"levels": [{"eV": 0.1, "filling": 1.0, "share_on_the_guest": 0.0, "share_within_3.2_A": 0.3}]}}, {"form": "in place of Hf, 3.9 Å from the plane", "such_places_per_nm2": 14.58, "r²SCAN": {"site_without_the_guest": {"neighbours": "7 O at a mean 2.15 Å", "Voronoi_volume_A3": 9.2}, "guest_to_neighbours_A": {"O": [1.86, 1.94, 1.95, 2.06, 2.08, 2.11]}, "guest_Voronoi_volume_A3": 8.1, "largest_move_of_the_host_A": 0.32, "guest_Bader_charge_e": 2.6, "levels": [{"eV": -0.02, "filling": 1.0, "share_on_the_guest": 0.0, "share_within_3.2_A": 0.34}, {"eV": 0.06, "filling": 1.0, "share_on_the_guest": 0.0, "share_within_3.2_A": 0.2}, {"eV": 0.14, "filling": 1.0, "share_on_the_guest": 0.0, "share_within_3.2_A": 0.4}], "segregation_energy_eV": 0.01}}], "lowest_form": {"segregation_energy_eV": {"r²SCAN": -0.06, "HSE06": -0.07, "DD-PBE0": -0.07, "PBEsol": -0.04}, "agreement": "In r²SCAN, HSE06 and DD-PBE0 the boundary binds the guest. In PBEsol the value is within 0.05 eV of zero. They span 0.03 eV, or 43% of the largest."}, "structure": {"about": "The lowest form at the boundary, relaxed in r²SCAN, in Å, from the guest outwards. The boundary is normal to z.", "cell": [[10.363, 5.295, 0.0], [0.0, 10.59, 0.0], [0.0, 0.0, 30.297]], "atoms": "Al 0.00 0.00 0.00; O 0.65 -1.49 -0.86; O -1.05 0.30 -1.49; O 1.40 1.14 -0.67; O -1.45 -0.91 0.99; O 1.04 -0.86 1.52; O -1.48 1.73 1.14; O 1.27 1.85 1.86; Hf -0.44 -1.44 -2.59; Hf 2.18 -2.30 0.23; Hf -0.39 -2.26 2.45; O -1.97 -2.30 -1.55; Hf -2.52 0.36 2.43; Hf 2.57 0.36 2.45; O 1.11 -0.07 -3.42; Hf 2.11 2.92 0.29; Hf 2.53 1.20 -2.44; Hf -2.55 1.20 -2.51; Hf -2.99 -2.31 0.23; O -1.94 2.98 -1.51; Hf -0.40 2.97 2.49; O -1.07 1.27 3.58; O -3.66 1.22 -0.80; O 3.67 -0.99 1.09; O -1.46 -3.58 1.08; O 0.65 3.88 -0.80; O 1.13 -3.56 1.63; Hf -2.98 2.96 0.26; O -1.90 -1.37 3.49; O 3.74 1.66 1.07; O -1.55 -0.21 -3.95; O 3.25 -2.31 -1.52; O 4.10 0.33 -1.49; O 1.03 2.57 -3.40; O 1.53 -4.07 -0.81; O -4.07 -0.96 1.62; O 1.04 -2.72 -3.44; O 1.54 0.39 4.25; O 3.20 2.94 -1.48; Hf -0.43 3.87 -2.53; O -4.08 1.68 1.63; O -1.52 4.36 1.09; O 1.06 4.39 1.63; O 0.66 -2.24 4.22; O -4.54 -1.44 -0.81; O -1.47 2.44 -3.94; Hf 0.00 1.16 -4.80; Hf 0.01 -4.95 0.23; O 3.25 -1.40 3.53; O -1.48 -2.86 -3.96; Hf -5.17 0.31 0.24; O -1.06 -4.94 -1.52; O -4.05 -0.07 -3.41; O 0.63 3.06 4.30; O 3.63 -0.21 -3.92; O -1.06 -4.00 3.53; Hf 0.03 1.28 5.29; Hf -2.59 -4.07 -2.55; Hf 2.17 -1.49 -4.80; O -3.66 -4.06 -0.81; O 4.11 1.26 3.54; O -3.63 0.39 4.22; Hf 4.77 -1.42 -2.54; O -1.91 3.93 3.55; O -4.05 -3.61 1.64; O 3.66 4.31 1.11; Hf 4.76 -2.31 2.49; Hf 2.18 -1.37 5.27; Hf -3.04 -1.49 -4.80; O 3.68 2.42 -3.91; O 0.66 -0.60 -5.85; O -4.14 2.58 -3.42; O -4.16 -2.71 -3.42; Hf -2.56 -4.95 2.49; O 3.72 -2.86 -3.95; Hf 4.76 2.97 2.48; Hf -3.00 -1.36 5.24; O 3.27 3.92 3.56; O -1.44 -0.01 6.15; O 1.13 5.22 -3.42; Hf 0.01 -4.15 -4.81; O 1.51 2.05 -5.85; Hf 2.16 3.79 -4.79; O -4.51 -2.26 4.23; Hf 4.72 3.85 -2.53; Hf 0.02 -4.01 5.26; Hf 2.61 5.63 2.49; O -1.07 1.17 -6.55; O 1.07 -0.15 6.69; O -1.53 -2.65 6.14; O 1.51 -3.24 -5.86; O -1.54 2.64 6.17; Hf 2.17 3.93 5.28; O -1.54 -5.51 -3.94; O -1.95 -1.47 -6.55; O 4.11 5.62 -1.51; Hf 5.16 1.15 -4.78; Hf -5.17 1.15 -4.79; Hf -5.15 -4.98 0.24; O 3.74 -0.01 6.15; O -3.67 2.05 -5.85; O 1.14 2.50 6.70; O 1.54 5.69 4.24; O 1.13 -2.80 6.66; O 3.64 5.07 -3.94; O -4.53 -0.59 -5.85; O -3.64 -4.91 4.24; O 3.24 -1.47 -6.56; Hf 2.60 6.51 -2.55; Hf -5.14 1.27 5.26; O 0.66 4.69 -5.85; O -4.06 -5.36 -3.42; Hf -0.43 -0.58 -7.59; O 3.65 2.64 6.15; O 3.65 -2.66 6.15; O -3.69 -3.24 -5.85; O -4.10 -6.26 1.65; Hf -0.41 -1.44 7.53; O 4.10 1.17 -6.55; O -1.07 -4.12 -6.56; O -4.11 -0.16 6.66; O -1.94 3.82 -6.55; O 3.70 6.96 1.08; Hf -2.57 1.21 7.53; Hf 2.61 1.21 7.54; O -4.51 -6.71 -0.81; O -4.05 2.49 6.67; O 3.25 3.81 -6.54; O -1.45 -5.30 6.15; Hf -2.58 2.07 -7.59; O -4.04 -2.80 6.66; Hf 2.60 2.07 -7.59; Hf -5.17 -4.02 5.27; Hf -0.41 3.86 7.53; O 1.06 5.15 6.68; O 4.12 6.56 3.54; O 1.13 0.79 -8.47; Hf -2.59 -3.22 -7.58; Hf 2.60 -3.23 -7.59; O 1.05 -1.86 -8.47; O -1.92 -0.55 8.59; Hf -3.02 -6.79 -4.80; O -1.06 2.10 8.59; O 3.74 5.29 6.16; Hf -2.57 -4.08 7.52; Hf -0.43 4.72 -7.59; Hf 4.76 -0.58 -7.59; Hf -3.00 -6.67 5.27; Hf 4.77 -1.44 7.53; O -1.54 0.65 -8.99; O 1.05 3.43 -8.47; O 3.26 -0.55 8.59; O -1.06 -3.19 8.58; O -1.47 -2.00 -8.98; O 0.66 -1.43 9.29; O -4.06 0.79 -8.47; O -4.53 -5.89 -5.84; O 1.54 1.22 9.30; O -4.12 -5.45 6.67; O -4.14 -1.86 -8.47; O 1.13 -4.51 -8.47; O -1.47 3.29 -8.99; Hf 4.77 3.85 7.53; O 3.64 0.65 -8.98; O 4.12 2.10 8.58; O -4.52 -7.55 4.24; O 3.72 -2.00 -8.99; O -3.65 1.21 9.29; Hf 0.01 2.01 -9.85; O 4.11 6.47 -6.55; O 0.66 3.87 9.29; Hf 2.17 -0.64 -9.85; Hf 4.75 4.72 -7.59; O -1.54 -4.65 -8.99; O 1.53 -4.08 9.29; O 3.71 3.29 -8.98; Hf 2.61 6.50 7.52; Hf -3.02 -0.64 -9.85; O 3.26 4.75 8.58; Hf 0.01 -3.28 -9.85; O -4.06 -4.51 -8.47; O -4.52 -1.43 9.29; Hf 0.02 2.11 10.32; O -1.92 -5.84 8.58; Hf 2.18 -0.54 10.32; Hf -3.01 -0.54 10.32; O -3.65 -4.08 9.29; Hf 0.02 -3.19 10.32; O 0.67 0.27 -10.91; Hf 2.16 4.66 -9.85; O 1.51 -2.38 -10.91; Hf -5.17 2.01 -9.85; O -1.45 0.82 11.20; O 3.64 5.94 -8.99; O 1.51 2.92 -10.91; O -1.54 -1.83 11.20; Hf 2.18 4.76 10.32; Hf -5.17 -3.28 -9.85; Hf -5.16 2.11 10.32; O -3.67 -2.38 -10.91; O -1.92 -0.62 -11.59; O 1.06 0.67 11.72; O -4.52 0.27 -10.91; O -1.09 2.03 -11.59; O -1.54 3.47 11.20; O -4.13 -7.15 -8.47; O 3.73 0.82 11.20; O -3.67 2.92 -10.91; Hf -3.02 -5.93 -9.85; O 3.65 -1.83 11.20; O 1.13 -1.97 11.72; Hf -5.16 -3.19 10.32; O 4.12 7.40 8.59; O 3.26 -0.62 -11.59; O -1.09 -3.27 -11.59; O -1.45 -4.47 11.20; Hf -3.00 -5.83 10.32; O 1.14 3.32 11.72; O 0.66 5.56 -10.91; O 3.65 3.47 11.20; O -4.52 -6.73 9.29; O -4.12 0.68 11.72; O 4.10 2.03 -11.59; O -4.05 -1.97 11.72; Hf -0.42 -0.61 12.58; O 1.06 -4.62 11.72; Hf -0.42 0.32 -12.65; O -4.52 -5.03 -10.91; O 3.26 4.67 -11.59; Hf -2.58 2.04 12.58; Hf 2.61 2.04 12.58; Hf -2.58 -2.33 -12.65; Hf 2.60 -2.33 -12.65; O -1.92 -5.92 -11.59; Hf -2.58 2.96 -12.65; Hf 2.60 2.96 -12.65; Hf -2.57 -3.26 12.58; O -4.12 -4.62 11.72; Hf 2.61 -3.26 12.58; O 3.73 6.12 11.20; Hf -0.41 4.69 12.58; Hf 4.77 -0.61 12.58; Hf 4.76 0.32 -12.65; O 1.08 -1.03 -13.51; Hf -0.42 -4.98 -12.65; O 1.10 1.61 -13.52; O -1.92 0.29 13.64; O -1.07 -2.36 13.64; O -1.07 2.93 13.64; O 3.26 0.29 13.64; O 1.10 -3.68 -13.52; O -4.11 -1.03 -13.52; O -1.52 -1.03 -14.05; O -4.08 1.61 -13.52; O 1.08 4.26 -13.52; O -1.48 1.62 -14.05; Hf 4.77 4.69 12.58; O 4.10 7.32 -11.59; O 0.67 -0.61 14.33; O -4.05 -7.27 11.72; O 4.11 -2.36 13.64; O 4.11 2.93 13.64; O 1.51 2.04 14.33; O 3.67 -1.03 -14.05; O -4.08 -3.68 -13.52; O -1.48 -3.68 -14.05; O 3.70 1.62 -14.05; Hf 4.76 5.61 -12.65; O -1.92 -5.01 13.64; O -1.52 4.27 -14.05; O 1.51 -3.25 14.33; O -3.67 2.04 14.33; O -4.51 -0.61 14.33; Hf 2.18 0.32 -14.92; O 0.67 4.69 14.33; O 3.26 5.58 13.64; Hf 0.01 -2.32 -14.92; O 3.67 4.27 -14.05; O -3.67 -3.25 14.33; Hf 0.01 2.97 -14.92; Hf -3.01 0.32 -14.92; O -4.11 -6.33 -13.51; Hf -5.17 -2.32 -14.92; Hf -3.01 -4.97 -14.92; Hf 2.18 5.62 -14.92; O 3.70 6.91 -14.05; O -4.51 -5.90 14.33; Hf -5.17 -7.62 -14.92"}, "run_times": ["relaxations with the learned potential PET-MAD, which propose the guest's sites, 2 runs (240 to 288 atoms): 477 to 507 s each on 16 vCPUs (AMD EPYC).", "r²SCAN relaxation, 24 runs (240 to 288 atoms): 183 to 1,438 s each on 16 vCPUs (AMD EPYC, Intel Xeon, Intel Xeon 6975P-C).", "r²SCAN single point, with a search for lower electronic states, in the DFT code (240 atoms): 31 s on one H200.", "drawing starts for a learned potential, 2 runs (240 to 288 atoms): 3 to 5 s each on 4 vCPUs (AMD EPYC, Intel Xeon).", "relaxations with a learned potential, and not DFT, 2 runs (240 to 288 atoms): 2 to 3 s each on one shared H100.", "r²SCAN single point, with a search for lower electronic states, in the DFT code, 3 runs (240 to 288 atoms): 26 to 50 s each on one H100.", "r²SCAN single point, with a search for lower electronic states, in the DFT code, 5 runs (288 atoms): 680 to 1,993 s each on 32 vCPUs (AMD EPYC, Intel Xeon).", "r²SCAN band edges of the perfect crystal (12 atoms): 5 s on 16 vCPUs (AMD EPYC).", "HSE06 stresses of the perfect crystal, for its lattice, in the DFT code (12 atoms): 42 s on 16 vCPUs (AMD EPYC).", "HSE06 single point, with a search for lower electronic states, in the DFT code, 3 runs (288 atoms): 119 to 122 s each on one H100.", "HSE06 band edges of the perfect crystal (12 atoms): 14 s on 16 vCPUs (AMD EPYC).", "r²SCAN electronic permittivity of the perfect crystal (12 atoms): 29 s on 16 vCPUs (AMD EPYC).", "DD-PBE0 stresses of the perfect crystal, for its lattice, in the DFT code (12 atoms): 34 s on 16 vCPUs (AMD EPYC).", "DD-PBE0 single point, with a search for lower electronic states, in the DFT code, 3 runs (288 atoms): 141 to 146 s each on one H100.", "DD-PBE0 band edges of the perfect crystal (12 atoms): 16 s on 16 vCPUs (AMD EPYC).", "PBEsol stresses of the perfect crystal, for its lattice, in the DFT code (12 atoms): 10 s on 16 vCPUs (AMD EPYC).", "PBEsol single point, with a search for lower electronic states, in the DFT code, 3 runs (288 atoms): 22 to 23 s each on one H100.", "PBEsol band edges of the perfect crystal (12 atoms): 4 s on 16 vCPUs (AMD EPYC).", "r²SCAN relaxation (288 atoms): 16 s on one H100."]}